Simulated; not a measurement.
{"formula": "Ag2ScF5", "space_group": "Pnma", "property": "band gap", "method": {"name": "HSE06, without phonons or spin–orbit coupling, but for the values that name the coupling", "program": "dft", "known_error": "In our tests on 80 compounds of Cu or Ag, HSE06 missed the measured gap by 0.35 eV on average, and was usually too narrow."}, "notes": ["The change that spin–orbit coupling makes to the gap is from HSE06 made self-consistent with it."], "values": {"band_gap_eV": 3.82, "gap_type": "direct", "valence_top_at": "Γ", "conduction_bottom_at": "Γ", "least_direct_gap_eV": 3.82, "band_gap_with_spin_orbit_eV": 3.71, "least_direct_gap_with_spin_orbit_eV": 3.71}, "structure": {"cell": {"a": 10.161, "b": 6.65, "c": 6.159}, "sites": [["Ag", "8d", 0.172, 0.0031, 0.0391], ["Sc", "4c", 0.0042, 0.25, 0.5693], ["F", "4c", 0.017, 0.25, 0.9031], ["F", "4c", 0.1662, 0.25, 0.3781], ["F", "4c", 0.3095, 0.25, 0.8334], ["F", "8d", 0.0745, 0.5405, 0.6507]], "relaxed_in": "r²SCAN", "starting_structure": "a guess, made by putting other elements into another crystal's structure, and relaxing or resizing it with learned potentials"}, "ground_state": {"method": "r²SCAN", "program": "dft", "energy_above_hull_meV_per_atom": 0, "band_gap_eV": 2.35, "magnetic_order": "none"}, "run_times": {"this_property": ["HSE06 single point with band energies, 2 runs (32 atoms): 26 s (12 k-points, bands at 6 k-points) and 45 s (24 k-points, bands at 4 k-points) on 16 vCPUs (AMD EPYC).", "r²SCAN+SOC single point with band energies (32 atoms, 18 k-points, with a search for the band edges over many further k-points): 26 s on 16 vCPUs (AMD EPYC).", "HSE06+SOC single point (32 atoms, 12 k-points): 82 s on 32 vCPUs (AMD EPYC).", "Together these used 70 vCPU-minutes."]}}